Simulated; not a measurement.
{"material": "Fm-3m Al(100) on I-4 Cu₂ZnSnSe₄(100)", "family": "metals on semiconductors and insulators", "design": {"substrate": "Cu2ZnSnSe4", "film": "Al", "fit": 1}, "method": "One abrupt interface between two stoichiometric slabs in vacuum, at 0 K, with the film strained to the substrate. Indices are on the axes of each space group's standard setting. Each crystal was relaxed beforehand in r²SCAN+rVV10 in VASP. The learned potential PET-MAD ranked its faces and endings, and with D3 chose the arrangement, and but for magnetic metals and some other magnets set the film's thinning and inner displacements and each slab's far face, which DFT holds as they are. r²SCAN+rVV10 in our DFT code (PAW, 480 eV, dipole correction) relaxed up to 6 Å on each side of the interface, and the same atoms of each slab alone, for up to three pairs of endings. The values are those of the pair with the highest work of separation less the cost of its two cuts, which is the potential's less what the bare slabs gain in DFT. Band edges are those of the unstrained bulk crystals in HSE06, plus any spin–orbit shift from r²SCAN in VASP, lined up by the atoms' potentials in each slab's middle, and followed to the interface along any field there.", "check_against_measurements": {"summary": "The barriers were compared with published measurements on 249 pairs, whatever face was measured and with a pair's two barriers related by its measured gap, and were 0.45 eV off for electrons and 0.53 for holes (root mean square), with the largest misses on wide gaps. Their differences between two substrates under one metal beat predicting none, though for electrons only narrowly without the gaps of over 5 eV, but those between two metals on one substrate didn't: they were 0.44 eV off against 0.38, though 70% of those measured at 0.2 eV or more had the right sign. The works were compared with those of 62 pairs, mostly from liquid drops on ceramics or glass and then raised by 28% (the median by which the solid metals' calculated surface energies exceed their liquids' measured surface tensions), and were 0.76 J/m² too high on average, most of all on nitrides, SiC and diamond, and their differences were worse than predicting none (1.04 against 0.54 J/m²). The dipole is unchecked. Where two metals' barriers were calculated to differ by 0.65 eV or more, the measured difference was typically a third of that, so a ranking of metals is the calculation's, and may not hold in real contacts. The 25 electron barriers that were calculated at 0.6 eV or less, with 1.5 eV or more for holes, were 0.5 eV too low on average. About a fifth of the library was added after this comparison: most of its magnets, ordered alloys and semimetals, every crystal of over 24 atoms, and those with Pr, Nd or a noble gas. Eleven electron barriers with those metals, seven of them Cr's, were then 0.77 eV off, or 0.43 without Cr on BN, which was 2.2 eV too low. Three more were stopped unfinished.", "properties": {"electron barrier": {"bar": "missed, with an error in a change of substrate of 0.63 eV, against a bar of 0.40 and 1.31 for predicting no change", "least_change_taken_as_resolved": "0.65 eV"}, "hole barrier": {"bar": "missed, with an error in a change of substrate of 0.80 eV, against a bar of 0.40 and 1.71 for predicting no change", "least_change_taken_as_resolved": "0.8 eV"}}, "failed": {"a barrier's change between two metals on one substrate": "an error of 0.44 eV, against a bar of 0.40 and 0.38 for predicting no change", "work of separation": "an error in a change of 1.04 J/m², against a bar of 0.45 and 0.54 for predicting no change"}}, "warnings": ["Nothing tests how far the two crystals would react in time, or whether this interface could be grown. Other faces, endings or oxygen contents can give very different values."], "caution": "Some of these results are doubtful; see the notes after them.", "substrate": {"formula": "Cu2ZnSnSe4", "space_group": "I-4", "lattice_lengths_A": [5.678, 5.678, 11.33], "face": "(100)", "cells_in_the_ending": 1, "outer_planes_before_relaxing": "Se₂, Cu₂ZnSn at 1.5 Å, Se₄ at 2.9 Å (the cut goes through a plane of Se₄, and leaves it partly filled, with Se₂)", "on_the_relaxed_bare_face": "each element's outermost atom lies at a depth of 0.0 Å for Se, 1.1 Å for Sn, 1.5 Å for Zn and 1.7 Å for Cu", "hse06_gap_eV": 0.76, "r2scan_rvv10_gap_without_spin_orbit_coupling_eV": 0.08, "spin_orbit_coupling_included": true, "bare_ionisation_energy_eV": 5.19, "bare_electron_affinity_eV": 4.42}, "film": {"formula": "Al", "space_group": "Fm-3m", "lattice_lengths_A": [3.978, 3.978, 3.978], "face": "(100)", "cells_in_the_ending": 1, "outer_planes_before_relaxing": "Al, Al at 2.0 Å", "note": "The lattice lengths are the unstrained crystal's, and the bare levels the strained film's.", "bare_work_function_eV": 4.33}, "fit": "8 cells of Al(100) on 1 of Cu₂ZnSnSe₄(100), with [011] along [010], in 64.3 Å² and 112 atoms; the film is strained by +0.9% and +0.7% in the plane and −0.8% along its normal", "values": {"electron_barrier_eV": 0.2, "hole_barrier_eV": 0.57, "work_of_separation_J_per_m2": 1.26, "shortest_distance_across_A": 2.44, "interface_dipole_eV": -0.29}, "standard_errors": {"electron_barrier_eV": 0.2, "hole_barrier_eV": 0.2, "interface_dipole_eV": 0.2}, "definitions": {"electron_barrier_eV": "The substrate's conduction edge less the Fermi level.", "hole_barrier_eV": "The Fermi level less the substrate's valence edge.", "work_of_separation_J_per_m2": "The energy to part the interface into two relaxed slabs, with the film still strained.", "shortest_distance_across_A": "The shortest distance between an atom of the substrate and one of the film.", "interface_dipole_eV": "How far joining raises the film's levels against the substrate's, from where a common vacuum level puts them.", "standard_errors": "Rough allowances for tied endings, a field in a slab, charge in r²SCAN's bands or a semimetal's gap on the k-mesh. They aren't statistical, and leave out the method's own error."}, "search": ["the learned potential PET-MAD, with D3's dispersion, relaxed 32 placings of 2 pairs of endings, and has a work of separation of 1.35 J/m² for this one", "Cu₂ZnSnSe₄ ends, before relaxing and in one cell of its face, in Se₂, Cu₂ZnSn at 1.5 Å, Se₄ at 2.9 Å (the cut goes through a plane of Se₄, and leaves it partly filled, with Se₂)"], "other_endings": ["in the same DFT with Cu₂ZnSnSe₄ ending in another arrangement of the same planes, which ranks 0.20 J/m² behind: electron barrier 0.14 eV, hole barrier 0.63 eV, dipole −0.75 eV and work of separation 1.03 J/m², with a bare ionisation energy of 5.70 eV for Cu₂ZnSnSe₄ and Al–Se nearest across (its joined cell's furthest atom, of Se, moved 3.11 Å; less sure, for charge in r²SCAN's own bands, a rearranged joined cell, a rearranged bare slab and the start of a reaction or of mixing)"], "bonding": "shortest distance across 2.44 Å (Al–Se, the film's atom first); contacts within 1.17 times their covalent radii and 0.7 Å of both atoms' shortest: Al–Se 9.3 per nm² at 2.44–2.73 Å, Al–Cu 12.4 per nm² at 2.47–2.57 Å", "structure": {"cell_A": [[5.678, 0.0, 0.0], [0.0, 11.33, 0.0], [0.0, 0.0, 48.0]], "symbols": "Se Se Cu Cu Zn Sn Se Se Se Se Cu Cu Zn Sn Se Se Se Se Cu Cu Zn Sn Se Se Se Se Cu Cu Zn Sn Se Se Se Se Cu Cu Zn Sn Se Se Se Se Cu Cu Zn Sn Se Se Se Se Cu Cu Zn Sn Se Se Se Se Cu Cu Zn Sn Se Se Al Al Al Al Al Al Al Al Al Al Al Al Al Al Al Al Al Al Al Al Al Al Al Al Al Al Al Al Al Al Al Al Al Al Al Al Al Al Al Al Al Al Al Al Al Al Al Al", "substrate_atoms": 64, "positions_from_the_learned_potential_A": [[4.84, 0.91, 7.17], [0.96, 10.59, 7.04], [2.75, 5.53, 9.41], [0.47, 9.15, 8.77], [2.81, 0.1, 8.55], [0.59, 3.03, 8.25], [1.23, 7.16, 9.84], [4.25, 9.96, 9.92], [4.37, 4.07, 9.95], [1.51, 1.42, 10.12], [5.67, 11.32, 11.33], [2.87, 2.86, 11.41], [5.6, 5.61, 11.36], [2.83, 8.49, 11.42], [4.21, 1.36, 12.71], [1.52, 4.31, 12.76], [1.32, 9.97, 12.87], [4.31, 7.02, 12.91], [2.84, 5.67, 14.23], [0.0, 8.5, 14.23], [2.84, 11.33, 14.23], [0.0, 2.83, 14.23], [1.37, 7.02, 15.55], [4.36, 9.97, 15.6], [4.16, 4.31, 15.7], [1.47, 1.36, 15.75], [0.0, 0.0, 17.07], [2.84, 2.83, 17.07], [0.0, 5.67, 17.07], [2.84, 8.5, 17.07], [4.21, 1.36, 18.39], [1.52, 4.31, 18.44], [1.32, 9.97, 18.54], [4.31, 7.02, 18.59], [2.84, 5.67, 19.91], [0.0, 8.5, 19.91], [2.84, 0.0, 19.91], [0.0, 2.83, 19.91], [1.37, 7.02, 21.23], [4.36, 9.97, 21.28], [4.16, 4.31, 21.38], [1.47, 1.36, 21.43], [0.0, 0.0, 22.75], [2.84, 2.83, 22.75], [0.0, 5.67, 22.75], [2.84, 8.5, 22.75], [4.21, 1.36, 24.07], [1.52, 4.31, 24.12], [1.36, 10.02, 24.23], [4.39, 7.1, 24.27], [3.03, 5.58, 25.52], [0.05, 8.59, 25.73], [2.93, 0.05, 25.64], [0.04, 2.76, 25.59], [1.55, 7.04, 26.79], [4.11, 9.84, 27.09], [4.02, 4.0, 27.02], [1.3, 1.12, 27.13], [4.27, 10.37, 29.43], [1.5, 1.82, 29.41], [5.53, 5.68, 27.63], [1.55, 9.4, 28.18], [1.47, 4.4, 29.32], [4.37, 6.95, 29.37], [4.29, 7.5, 40.96], [2.87, 8.91, 38.94], [4.29, 7.5, 36.94], [2.87, 8.92, 34.95], [4.27, 7.54, 32.98], [2.8, 8.99, 30.99], [4.29, 4.66, 40.96], [2.87, 6.08, 38.94], [4.29, 4.67, 36.94], [2.87, 6.09, 34.94], [4.29, 4.65, 32.97], [2.82, 6.02, 31.08], [4.29, 1.83, 40.96], [2.87, 3.25, 38.94], [4.29, 1.83, 36.94], [2.88, 3.23, 34.97], [4.3, 1.75, 33.01], [3.0, 3.17, 31.02], [4.29, 10.33, 40.96], [2.87, 0.42, 38.94], [4.29, 10.33, 36.94], [2.86, 0.4, 34.96], [4.29, 10.33, 32.98], [2.88, 0.45, 30.92], [1.45, 7.5, 40.96], [0.03, 8.91, 38.94], [1.45, 7.5, 36.94], [0.04, 8.92, 34.94], [1.44, 7.54, 32.92], [0.0, 8.94, 30.95], [1.45, 4.66, 40.96], [0.03, 6.08, 38.94], [1.45, 4.67, 36.94], [0.04, 6.09, 34.94], [1.47, 4.58, 33.04], [0.09, 6.01, 31.16], [1.45, 1.83, 40.96], [0.03, 3.25, 38.94], [1.45, 1.83, 36.94], [0.03, 3.24, 34.97], [1.45, 1.84, 32.97], [5.67, 3.18, 31.01], [1.45, 10.33, 40.96], [0.03, 0.42, 38.94], [1.45, 10.33, 36.94], [0.04, 0.41, 34.97], [1.44, 10.4, 32.93], [0.03, 0.43, 30.9]], "relaxed_positions_A": [[4.84, 0.91, 7.17], [0.96, 10.59, 7.04], [2.75, 5.53, 9.41], [0.47, 9.15, 8.77], [2.81, 0.1, 8.55], [0.59, 3.03, 8.25], [1.23, 7.16, 9.84], [4.25, 9.96, 9.92], [4.37, 4.07, 9.95], [1.51, 1.42, 10.12], [5.67, 11.32, 11.33], [2.87, 2.86, 11.41], [5.6, 5.61, 11.36], [2.83, 8.49, 11.42], [4.21, 1.36, 12.71], [1.52, 4.31, 12.76], [1.32, 9.97, 12.87], [4.31, 7.02, 12.91], [2.84, 5.67, 14.23], [0.0, 8.5, 14.23], [2.84, 11.33, 14.23], [0.0, 2.83, 14.23], [1.37, 7.02, 15.55], [4.36, 9.97, 15.6], [4.16, 4.31, 15.7], [1.47, 1.36, 15.75], [0.0, 0.0, 17.07], [2.84, 2.83, 17.07], [0.0, 5.67, 17.07], [2.84, 8.5, 17.07], [4.21, 1.36, 18.39], [1.52, 4.31, 18.44], [1.32, 9.97, 18.54], [4.31, 7.02, 18.59], [2.84, 5.67, 19.91], [0.0, 8.5, 19.91], [2.84, 0.0, 19.91], [0.0, 2.83, 19.91], [1.37, 7.02, 21.23], [4.36, 9.97, 21.28], [4.16, 4.31, 21.38], [1.47, 1.36, 21.43], [0.0, 0.0, 22.75], [2.84, 2.83, 22.75], [0.0, 5.67, 22.75], [2.84, 8.5, 22.75], [4.21, 1.36, 24.07], [1.52, 4.31, 24.12], [1.35, 10.02, 24.23], [4.39, 7.09, 24.27], [3.04, 5.57, 25.51], [0.05, 8.58, 25.72], [2.93, 0.05, 25.64], [0.04, 2.77, 25.58], [1.57, 7.05, 26.79], [4.13, 9.86, 27.08], [4.02, 3.99, 27.03], [1.32, 1.18, 27.13], [4.27, 10.34, 29.43], [1.5, 1.81, 29.43], [5.52, 5.7, 27.56], [1.59, 9.4, 28.18], [1.5, 4.5, 29.37], [4.38, 6.93, 29.36], [4.28, 7.5, 41.07], [2.86, 8.91, 39.06], [4.29, 7.5, 37.06], [2.87, 8.92, 35.05], [4.28, 7.53, 33.01], [2.82, 8.99, 31.03], [4.28, 4.66, 41.07], [2.86, 6.08, 39.06], [4.29, 4.67, 37.06], [2.87, 6.08, 35.03], [4.3, 4.64, 32.97], [2.85, 6.04, 31.1], [4.28, 1.83, 41.07], [2.86, 3.25, 39.06], [4.29, 1.83, 37.06], [2.88, 3.22, 35.07], [4.3, 1.77, 33.06], [2.98, 3.15, 31.04], [4.28, 10.33, 41.07], [2.86, 0.42, 39.06], [4.29, 10.33, 37.06], [2.86, 0.41, 35.07], [4.28, 10.34, 33.03], [2.88, 0.43, 30.93], [1.44, 7.5, 41.07], [0.03, 8.91, 39.06], [1.45, 7.5, 37.06], [0.03, 8.92, 35.04], [1.44, 7.54, 32.93], [0.0, 8.96, 30.98], [1.44, 4.66, 41.07], [0.03, 6.08, 39.06], [1.45, 4.67, 37.06], [0.03, 6.08, 35.03], [1.46, 4.58, 33.06], [0.08, 6.01, 31.15], [1.44, 1.83, 41.07], [0.03, 3.25, 39.06], [1.45, 1.83, 37.06], [0.02, 3.23, 35.07], [1.45, 1.82, 33.01], [5.67, 3.16, 31.02], [1.44, 10.33, 41.07], [0.03, 0.42, 39.06], [1.45, 10.33, 37.06], [0.03, 0.41, 35.08], [1.43, 10.4, 32.96], [0.03, 0.42, 30.9]], "largest_force_eV_per_A": 0.032}, "notes_on_the_results": {"known_limit": "No atom of Cu₂ZnSnSe₄ moved so far in the joined cell, so that slab may have rearranged differently there, or not at all. Against measurements of liquid metals on crystals with a gap, this method's works of separation did worse than predicting no change. They are those of ideal, clean faces, and can be many times the measured ones, above all on diamond, SiC and nitrides. Our DFT code often warns that a k-mesh, which is shifted off Γ, lacks the crystal's symmetry. For 107 bulk crystals with that warning, the HSE06 gaps were within 0.1 eV of VASP's. Its effect on the slabs is untested. ", "warnings": ["Cu₂ZnSnSe₄'s bare levels, and so the dipole, are those of its partly filled plane, and may be far from a real surface's. So may the line-up, where the crystals hardly bond.", "r²SCAN all but closes Cu₂ZnSnSe₄'s gap, so its edges are less sure.", "The Fermi level has reached r²SCAN's own conduction band, whose carriers hold it back, so the barriers are less sure. The edges are read just behind the relaxed atoms.", "The joined cell has rearranged, moving an atom of Cu in Cu₂ZnSnSe₄ by 2.0 Å, and another search could end elsewhere.", "The crystals have begun to react or mix, and the values include that. These atoms have lost at least half of their shortest bonds to their own crystal, and are bonded to the other: 1 Cu of Cu₂ZnSnSe₄ (from Se to Al) and 1 Se of Cu₂ZnSnSe₄ (from Sn to Al).", "Alone, the slab of Cu₂ZnSnSe₄ has rearranged, moving an atom of Cu by 3.9 Å, much as in the joined cell. Its bare levels are that slab's, and the work is measured against it."]}, "run_times": ["structure search with the learned potential PET-MAD and D3 (112 atoms): 261 s on 16 vCPUs (AMD EPYC).", "r²SCAN+rVV10 potentials and edges of a bulk crystal in our DFT code (8 atoms): 9 s on 16 vCPUs (AMD EPYC).", "HSE06 band edges of a bulk crystal in our DFT code (8 atoms): 23 s on 16 vCPUs (Intel Xeon).", "r²SCAN+rVV10 relaxation of a slab in our DFT code, 5 runs (48 to 112 atoms): 35 to 553 s each on 16 vCPUs (AMD EPYC, Intel Xeon).", "r²SCAN+rVV10 single point of a slab in our DFT code, 5 runs (48 to 112 atoms): 26 to 430 s each on 16 vCPUs (AMD EPYC, Intel Xeon)."]}